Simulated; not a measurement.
{"formula": "Ag2SiTe3", "space_group": "Cc", "property": "surface energy and band edges", "of": {"face": "(0 2 1)", "terminations": ["Ag, with Te at 0.15 Å beneath it as cut", "AgTe, with Ag at 0.59 Å beneath it as cut"]}, "method": {"name": "r²SCAN+rVV10 on a slab", "program": "dft"}, "notes": ["The cut breaks 8.2 Ag–Te (2.73 to 2.92 Å) and 1.4 Si–Te (2.62 Å) bonds per nm², for the two new faces together.", "The slab's two sides differ, so its energy and stress are their means, and any pair of numbers is in the order of the terminations.", "The slab is bare and stoichiometric. A learned potential (PET-OMat) chose its cut and starting positions, from which r²SCAN+rVV10 relaxed it, with its middle held.", "The values leave out spin–orbit coupling.", "The remaining notes are on the crystal's structure and ground state.", "r²SCAN+rVV10 puts Cu's and Ag's filled d levels too high, so such a compound's gap is typically 0.6 to 1.1 eV too narrow, and can close.", "With spin–orbit coupling a gap in r²SCAN+rVV10 is usually too narrow, so it needn't be nearer the real one than the gap without."], "caution": "Some of these results are doubtful; see the notes after them.", "values": {"mean_surface_energy_J_per_m2": null, "ionisation_energy_eV": null, "electron_affinity_eV": null}, "structure": {"cell": {"a": 7.431, "b": 13.48, "c": 7.399, "beta": 105.87}, "sites": [["Ag", "4a", 0, 0.0958, 0], ["Ag", "4a", 0.0325, 0.2654, 0.5385], ["Si", "4a", 0.0421, 0.42, 0.0421], ["Te", "4a", 0.3884, 0.4161, 0.1143], ["Te", "4a", 0.3988, 0.0695, 0.1777], ["Te", "4a", 0.4135, 0.2321, 0.6507]], "relaxed_in": "r²SCAN+rVV10", "starting_structure": "a guess, made by putting other elements into another crystal's structure, and relaxing or resizing it with learned potentials", "slab": {"atoms": 60, "thickness_A": 24.5, "surface_cell": {"a": 7.43, "b": 9.95, "gamma": 99.8}}}, "ground_state": {"method": "r²SCAN+rVV10", "program": "dft", "energy_above_hull_meV_per_atom": 21, "magnetic_order": "none"}, "notes_on_the_results": {"notes": ["More than 3.5 Å below the face, neighbouring atoms move 0.6 Å against each other as the slab relaxes, so it may no longer be a piece of this crystal. So its figures are unreliable, and none is given as a value.", "The remaining notes are on the crystal's structure and ground state.", "Another structure of this formula, one built by analogy with a form of Ag₂SiS₃, in space group P2_1/c, lies 6 meV per atom below the crystal."], "on_the_method": {"known_error": "None applies, since it gives no value."}}, "run_times": {"this_property": ["The learned potential PET-OMat, first guess at the structure, which DFT may not use (12 atoms): 12 s on 4 vCPUs (Intel Xeon).", "The learned potential PET-OMat, screening and relaxations of candidate slabs, 5 runs (at most 128 atoms): from 61 s (1 face) to 8.2 min (14 faces) on 16 vCPUs, summing to 15 min.", "r²SCAN+rVV10 single point, 31 runs: from 14 s (24 atoms, 6 k-points, cell with vacuum) to 5.6 min (60 atoms, 48 k-points, cell with vacuum) on 16 vCPUs (AMD EPYC), summing to 51 min.", "r²SCAN+rVV10 single point, 3 runs (12 atoms): from 28 s to 40 s (both of those: 80 k-points) on 4 vCPUs (AMD EPYC), summing to 1.8 min.", "r²SCAN+rVV10 relaxation in a fixed cell, 8 runs (cell with vacuum): from 54 s (24 atoms, 9 k-points, 9 steps) to 4.3 min (60 atoms, 20 k-points, 6 steps) on 16 vCPUs (AMD EPYC), summing to 15 min.", "r²SCAN+rVV10 single point with band energies, 3 runs (cell with vacuum): from 77 s (36 atoms, 16 k-points, bands at 20 k-points) to 4.7 min (60 atoms, 48 k-points, bands at 17 k-points) on 16 vCPUs (AMD EPYC), summing to 7.3 min.", "r²SCAN+rVV10 single point with band energies, 2 runs (12 atoms, bands at 1 k-point): 19 s (45 k-points) and 24 s (4×4×4 k-mesh) on 4 vCPUs (AMD EPYC).", "HSE06 single point with band energies (12 atoms, 45 k-points, bands at 4 k-points): 71 s on 16 vCPUs (AMD EPYC).", "HSE06 single point, 2 runs: 3.1 min (12 atoms, 45 k-points) and 12 min (24 atoms, 6 k-points, cell with vacuum) on 16 vCPUs (AMD EPYC).", "Together these used 28 vCPU-hours.", "These runs were for 10 cuts of its faces together."]}}